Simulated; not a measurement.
{"series": "Adsorption of compounds of Zr on bare bixbyite In₂O₃(111)", "what_changes": "the ligands", "about": "These values are gathered from the members' own records, and the series may have further members that aren't given here. A pair of members is compared in the methods that have both. The methods disagree on it if two put it in opposite orders, each by more than any stated margin, and it's otherwise too close to tell if one is within that margin. Signs are counted likewise. A percentage is null where the mean size is within the margin. Agreement between methods doesn't show that they're right.", "quantities": [{"quantity": "adsorption energy, in eV", "methods_and_checks": ["Plane-wave PAW DFT, with one adsorbate in a periodic slab's cell. A learned potential proposed the poses, r²SCAN+rVV10 relaxed the best, and the other functionals took its lowest structure, which they relaxed again on metals and left as it was elsewhere, so another form may be lower in them. Each value is for the lowest structure found in which the adsorbate stays whole, counted from the clean slab and the free adsorbate, and is negative for binding. A member that reacted in every start, or in effect in its lowest structure, is missing. Reactions weren't searched for and no barrier was calculated, so a member with no remark on a lower product may be only metastable too. Members can also differ in their cell, as each one's coverage shows, and unlike surfaces in their slab's thickness and in how fully they're ended."], "members": [{"member": "ZrCl4", "note": "0.6 per nm²; Zr bonded to the surface's O at 1.97 Å, with 1 Zr–Cl bond much stretched; the search also met a lower product of a reaction, at -3.57 eV in r²SCAN+rVV10; its class is unchecked against measurements; its own record has a doubt", "r²SCAN+rVV10": -2.85, "rev-vdW-DF2": -2.38, "RPBE-D3": -2.32, "HSE06-D3": -3.08, "ωB97M-V": -3.03}, {"member": "Zr(NMe2)4", "note": "0.6 per nm²; Zr bonded to the surface's O at 2.22 Å; its class is unchecked against measurements", "r²SCAN+rVV10": -3.46, "rev-vdW-DF2": -2.75, "RPBE-D3": -2.62, "HSE06-D3": -3.49, "ωB97M-V": -3.58}, {"member": "ZrCp(NMe2)3", "note": "0.6 per nm²; Zr bonded to the surface's O at 2.23 Å; its class is unchecked against measurements", "r²SCAN+rVV10": -2.91, "rev-vdW-DF2": -2.18, "RPBE-D3": -2.02, "HSE06-D3": -2.93, "ωB97M-V": -3.04}, {"member": "Zr(NEtMe)4", "note": "0.6 per nm²; Zr bonded to the surface's O at 2.25 Å; its class is unchecked against measurements", "r²SCAN+rVV10": -3.32, "rev-vdW-DF2": -2.55, "RPBE-D3": -2.38, "HSE06-D3": -3.36, "ωB97M-V": -3.45}], "agreement": {"margin": 0.05, "all methods": {"on_each_member's_sign": {"agree": 4, "disagree": 0}, "on_each_pair's_order": {"agree": 5, "disagree": 1}}, "rev-vdW-DF2 against r²SCAN+rVV10": {"on_each_member's_sign": {"agree": 4, "disagree": 0}, "on_each_pair's_order": {"agree": 5, "disagree": 1}, "mean_difference": 0.67, "mean_absolute_difference_as_percent_of_the_mean_size": 21.4, "mean_absolute_difference_in_changes_between_members_as_percent_of_their_mean_size": 41.1}, "RPBE-D3 against r²SCAN+rVV10": {"on_each_member's_sign": {"agree": 4, "disagree": 0}, "on_each_pair's_order": {"agree": 5, "disagree": 1}, "mean_difference": 0.8, "mean_absolute_difference_as_percent_of_the_mean_size": 25.5, "mean_absolute_difference_in_changes_between_members_as_percent_of_their_mean_size": 57.1}, "HSE06-D3 against r²SCAN+rVV10": {"on_each_member's_sign": {"agree": 4, "disagree": 0}, "on_each_pair's_order": {"agree": 5, "disagree": 1}, "mean_difference": -0.08, "mean_absolute_difference_as_percent_of_the_mean_size": 2.6, "mean_absolute_difference_in_changes_between_members_as_percent_of_their_mean_size": 28.6}, "ωB97M-V against r²SCAN+rVV10": {"on_each_member's_sign": {"agree": 4, "disagree": 0}, "on_each_pair's_order": {"agree": 5, "disagree": 0, "too_close_to_tell": 1}, "mean_difference": -0.14, "mean_absolute_difference_as_percent_of_the_mean_size": 4.5, "mean_absolute_difference_in_changes_between_members_as_percent_of_their_mean_size": 8.0}}}]}